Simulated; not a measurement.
{"reaction": "Nb(CH3)3Cl2 + Zn(C2H5)2 → Nb(C2H5)(CH3)2Cl2 + Zn(C2H5)(CH3)", "what": "Exchange of ligands in the gas: CH3 on Nb changes places with C2H5 on the Zn of Zn(C2H5)2.", "about": "One reaction of two uncharged molecules in the gas. The first is a precursor for atomic layer or chemical vapour deposition, a fragment of one or the product of its earlier exchanges, and the other a co-reactant, etchant, by-product or radical that it may meet. Such reactions run where doses overlap, and are only analogues of those on a surface. The reaction was listed by rule, so the same pair may react faster in another way, and its molecules may never have been made. Each is taken as a monomer, though some, such as BH3 and many of Al's, dimerise. Formulas show which atoms are joined, and no multiple bonds.", "method": {"program": "PySCF 2.15.1, in Gaussian basis sets with density fitting. Elements beyond Kr have scalar-relativistic core potentials, and lighter ones no relativity.", "search": "The learned potential OrbMol-v2 searched each molecule's shapes, conformers and spins. It sought the path from random guesses with the bonds half made, and by drawing the free molecules together, and followed each saddle down on both sides. Isomers of one complex are taken to interconvert freely.", "structures": "The lowest few forms of each molecule and the lowest path's saddles were relaxed in ωB97X-D3(BJ), in def2-TZVP with def2-SVP on C and H. So were that path's intermediates, and the reactants' complex and the deepest one where the potential binds them by over 34 kJ/mol, in one whole spin. That functional also gave the harmonic vibrations (by finite differences), the dipoles, the Mayer bond orders and the Hirshfeld charges, whose free atoms are spherical, spin-restricted Hartree–Fock ones.", "energies": "Single points on those structures in def2-TZVPD, with no counterpoise correction. ωB97M-V is the main method, and each molecule has the spin that is lowest in it. Open shells are unrestricted, and so is a singlet saddle, pair's complex or molecule with a partly filled d shell, where ωB97X-D3(BJ) finds that lower. Those states were tested for stability only in that functional, from which the others start. The d⁰ molecules of Cr, Ru and Os were tested too, unless a doubt says otherwise, but are taken as open shells only where all four functionals prefer that by 8 kJ/mol or more, since exact exchange favours it. Other singlet molecules are restricted and untested. r²SCAN has no exact exchange, and usually puts barriers too low. Spin–orbit coupling is left out, but for the levels of free O, OH and halogen atoms, which are from separate first-order PBE0 runs in our DFT code.", "CCSD(T)": "On restricted Hartree–Fock orbitals with a frozen core, in def2-TZVPP, plus MP2's change on going to def2-QZVPP. It isn't extrapolated to a complete basis. Transition metals' outer s and p shells, and the d shells of Ga to Br and In to I, are correlated in these valence bases with no counterpoise correction, which overbinds their saddles and complexes (by up to 26 kJ/mol, or 39%, in a few tests in MP2).", "thermal_terms": "Ideal gases at 1 bar, of rigid rotors with unscaled harmonic vibrations, each in one conformer. The entropy of modes under about 100 cm⁻¹ is damped by Grimme's formula. All the methods share these terms.", "rates": "Transition-state theory from the free reactants over each saddle, with Eckart's tunnelling. That is in series with their meeting, as hard spheres 5 Å across, and with the products' parting, by detailed balance with such a meeting (or for a single product, with its falling apart at kT/h). They're forward rates, in the limit of high pressure, with any complex in a steady state. An error of 10 kJ/mol changes one eightfold at 300 °C. The shared entropies' error can be tenfold too, and isn't in the spread."}, "known_errors": ["Against measurements on small molecules, ωB97M-V missed three of our five marks. Its reaction enthalpies are off by 7 kJ/mol on average (8%) in 27 cases with no transition metal, which passed, and by 20 (24%) in 14 with one, which missed. Its 16 rates of abstraction are off threefold on average, which passed. Its 12 other rates are off twentyfold, and their changes between like cases by 106%, which missed. The worst are its only two of transition metals: Ti(NMe2)4 with NH3 is ten million times too slow, for no known reason, and Fe(CO)4 with H2, which changes spin, 20,000 times too fast. Its 20 activation energies are off by 7 kJ/mol (42%), which missed. In that order CCSD(T), which lacks that Ti case, is off by 6%, 16%, elevenfold, eightfold and 21%. Four more cases have no calculated rate. Nearly all the rates are of silanes and germanes, and none is of Mo, W, Ru, Rh or Ir, nor of an exchange between centres, a silylation, an addition to an oxo or a transfer of O.", "In 47 random cases with a rate, most of them small, a separate search from other random starts gave one over ten times higher in 1 (2%), by 300,000 times, and over ten times lower in 2.", "DFT refines only the potential's lowest saddle for a stage, unless that fails. "], "molecules": {"Nb(CH3)3Cl2": {"spin": "singlet", "reacting_bonds": ["Nb–C 2.13 Å, order 1.13"], "charges_e": ["Nb +0.79"], "dipole_D": 0.05, "symmetry_number": 6}, "Zn(C2H5)2": {"spin": "singlet", "reacting_bonds": ["Zn–C 1.96 Å, order 0.97"], "charges_e": ["Zn +0.48"], "dipole_D": 0.13, "symmetry_number": 2}, "Nb(C2H5)(CH3)2Cl2": {"spin": "singlet", "reacting_bonds": ["Nb–C 2.13 Å, order 1.08"], "charges_e": ["Nb +0.78"], "dipole_D": 0.48, "symmetry_number": 1}, "Zn(C2H5)(CH3)": {"spin": "singlet", "reacting_bonds": ["Zn–C 1.94 Å, order 1.01"], "charges_e": ["Zn +0.48"], "dipole_D": 0.09, "symmetry_number": 1}}, "reaction_enthalpy_at_298_K_kJ_mol": {"ωB97M-V": -16.8, "PW6B95-D3(BJ)": -17.0, "PBE0-D3(BJ)": -16.4, "r²SCAN-D4": -16.0, "CCSD(T)": -17.3, "range": "1.3 kJ/mol, 8% of their mean size", "signs": "agree"}, "of_which_zero_point_kJ_mol": 0.4, "reaction_entropy_at_298_K_J_mol_K": 12.9, "ωB97M-V_reaction_free_energy_at_1_bar_kJ_mol": {"100 °C": -21.6, "200 °C": -22.9, "300 °C": -24.2, "400 °C": -25.6}, "paths": [{"whole_spin": "singlet", "tries": 240, "path": "The lowest found. A lower one may exist.", "stages": [{"saddle_between": "the reactants' complex and the products' complex, by descents in DFT", "imaginary_mode_cm-1": "53i", "enthalpy_over_the_free_reactants_at_298_K_kJ_mol": {"ωB97M-V": 16.2, "PW6B95-D3(BJ)": 11.3, "PBE0-D3(BJ)": 18.2, "r²SCAN-D4": 19.4, "range": "8.1 kJ/mol, 50% of their mean size", "signs": "agree"}, "of_which_zero_point_kJ_mol": 7.6, "entropy_at_298_K_J_mol_K": -215.4, "parting": ["Nb–C 2.27 Å, order 0.87", "Zn–C 2.26 Å, order 0.28"], "forming": ["Nb–C 2.33 Å, order 0.79", "Zn–C 2.32 Å, order 0.26"], "other_bonds_between_the_two": ["Nb–Zn 2.79 Å, order 0.16", "Nb–H 2.34 Å, order 0.12", "Cl–Zn 2.30 Å, order 0.52"], "charge_on_the_first_reactants_atoms_e": -0.07, "structure_Å": "Nb 0.00 0.00 0.00; C 1.47 0.40 1.49; H 1.00 1.33 1.87; H 2.43 0.67 1.03; H 1.62 -0.28 2.34; C -1.87 1.02 0.25; H -2.12 1.51 -0.71; H -2.74 0.47 0.64; H -1.61 1.82 0.98; C -1.29 -1.35 -1.28; H -0.83 -0.79 -2.13; H -1.22 -2.40 -1.61; H -2.35 -1.08 -1.26; Cl 0.84 1.55 -1.48; Cl -0.99 -1.11 2.09; Zn -0.57 -2.69 0.47; C 1.37 -1.86 -0.32; H 1.10 -2.61 -1.08; H 1.86 -1.07 -0.95; C 2.42 -2.46 0.62; H 2.89 -1.71 1.26; H 1.96 -3.22 1.29; H 3.21 -2.98 0.05; C -0.76 -4.64 0.41; H -1.83 -4.89 0.31; H -0.45 -5.07 1.38; C 0.03 -5.29 -0.73; H -0.10 -6.39 -0.77; H -0.27 -4.90 -1.72; H 1.12 -5.10 -0.63"}], "lowest_complexes_found": [{"what": "the products' complex", "enthalpy_over_the_free_reactants_at_298_K_kJ_mol": {"ωB97M-V": -30.0, "PW6B95-D3(BJ)": -36.8, "PBE0-D3(BJ)": -29.7, "r²SCAN-D4": -28.6, "range": "8.2 kJ/mol, 26% of their mean size", "signs": "agree"}, "entropy_at_298_K_J_mol_K": -163.4, "parting": ["Nb–C 4.08 Å, order 0.00", "Zn–C 3.30 Å, order 0.03"], "forming": ["Nb–C 2.13 Å, order 1.07", "Zn–C 1.95 Å, order 1.04"], "charge_on_the_first_reactants_atoms_e": -0.12}, {"what": "the reactants' complex", "enthalpy_over_the_free_reactants_at_298_K_kJ_mol": {"ωB97M-V": -22.2, "PW6B95-D3(BJ)": -24.7, "PBE0-D3(BJ)": -20.5, "r²SCAN-D4": -20.1, "range": "4.6 kJ/mol, 21% of their mean size", "signs": "agree"}, "entropy_at_298_K_J_mol_K": -172.2, "parting": ["Nb–C 2.13 Å, order 1.13", "Zn–C 1.96 Å, order 0.96"], "forming": ["Nb–C 4.00 Å, order 0.00", "Zn–C 3.26 Å, order 0.03"], "charge_on_the_first_reactants_atoms_e": 0.08}]}], "rates": {"°C": [100, 200, 300, 400], "log10_rate_constant_cm3_per_molecule_and_s": {"ωB97M-V": [-19.9, -19.2, -18.6, -18.2], "PW6B95-D3(BJ)": [-19.2, -18.6, -18.2, -17.9], "PBE0-D3(BJ)": [-20.2, -19.4, -18.8, -18.4], "r²SCAN-D4": [-20.3, -19.5, -18.9, -18.5], "range": [1.1, 0.9, 0.7, 0.6]}, "ωB97M-V_log10_chance_per_collision": [-10.3, -9.6, -9.1, -8.8], "ωB97M-V_limited_at_300_°C_by": "a saddle", "ωB97M-V_tunnelling_factor_at_the_highest_saddle": [1.0, 1.0, 1.0, 1.0]}, "doubts": ["Some of these results are doubtful; see the notes after them."], "notes_on_the_results": {"doubts": ["DFT didn't confirm the potential's lowest saddle for a stage of the singlet path, so the one given is from its next, which was up to 39 kJ/mol higher."]}, "run_times": ["search over shapes, conformers and spins, with the learned potential OrbMol-v2, 4 runs (12 to 18 atoms): 16 to 53 s each on 4 vCPUs (AMD EPYC, Intel Xeon).", "ωB97X-D3(BJ) relaxations and vibrations, and single points in four functionals, in PySCF, 3 runs (15 to 18 atoms): 303 to 1,542 s each on 8 vCPUs (AMD EPYC, Intel Xeon).", "ωB97X-D3(BJ) relaxations and vibrations, and single points in four functionals, in PySCF (12 atoms): 303 s on 4 vCPUs (Intel Xeon).", "search for a reaction's path, with the learned potential OrbMol-v2, 2 runs (30 atoms): 1,800 to 3,094 s each on 16 vCPUs (AMD EPYC).", "ωB97X-D3(BJ) saddle search and vibrations, and single points in four functionals, in PySCF (30 atoms): 41,034 s on 16 vCPUs (AMD EPYC).", "ωB97X-D3(BJ) relaxation of a complex, its vibrations, and single points in four functionals, in PySCF, 2 runs (30 atoms): 3,782 to 3,867 s each on 16 vCPUs (AMD EPYC).", "CCSD(T) in a triple-zeta basis, and MP2 in that and a quadruple-zeta one, in PySCF, 2 runs (15 atoms): 1,568 to 2,659 s each on 16 vCPUs (AMD EPYC, Intel Xeon).", "CCSD(T) in a triple-zeta basis, and MP2 in that and a quadruple-zeta one, in PySCF (18 atoms): 4,989 s on 32 vCPUs (AMD EPYC).", "CCSD(T) in a triple-zeta basis, and MP2 in that and a quadruple-zeta one, in PySCF (12 atoms): 575 s on 8 vCPUs (AMD EPYC)."]}